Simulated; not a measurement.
{"formula": "Sr5P3F", "space_group": "P6_3/mcm", "property": "effective masses", "method": {"name": "r²SCAN+rVV10 without spin–orbit coupling or phonons, as the bare bands' conductivity masses, averaged over each edge's carriers at 300 K", "program": "The DFT code and BoltzTraP2 26.3.1", "known_error": "In our tests against HSE06 with spin–orbit coupling, r²SCAN's mean masses were 8% off for the electrons of 12 semiconductors and 13% off for the holes of nine, which were mostly too light."}, "notes": ["A carrier's mass is the harmonic mean over directions.", "The distance to the next band is the least at one k-point, among the states within 0.1 eV of the edge.", "The remaining notes are on the crystal's structure and ground state.", "The gap in r²SCAN+rVV10 is typically 20 to 30% too narrow, by our tests."], "structure": {"cell": {"a": 8.726, "c": 6.895}, "sites": [["Sr", "4d", "1/3", "2/3", 0], ["Sr", "6g", 0.2471, 0, 0.25], ["P", "6g", 0.6078, 0, 0.25], ["F", "2b", 0, 0, 0]], "relaxed_in": "r²SCAN+rVV10", "starting_structure": "a guess, made by putting other elements into another crystal's structure, and relaxing or resizing it with learned potentials"}, "values": {"electron_mass_mₑ": 0.81, "electron_masses_by_direction_mₑ": {"in the ab plane": 1.5, "along c": 0.43}, "electron_density_of_states_mass_mₑ": 1.8, "effective_density_of_conduction_states_at_300_K_per_cm3": 6.1e+19, "conduction_bottom_at": "Γ", "distance_to_the_next_conduction_band_eV": 0.0, "hole_mass_mₑ": 0.25, "hole_masses_by_direction_mₑ": {"in the ab plane": 0.42, "along c": 0.14}, "hole_density_of_states_mass_mₑ": 0.27, "effective_density_of_valence_states_at_300_K_per_cm3": 3.6e+18, "valence_top_at": "Γ", "distance_to_the_next_valence_band_eV": 0.97}, "ground_state": {"method": "r²SCAN+rVV10", "program": "dft", "energy_above_hull_meV_per_atom": 0, "magnetic_order": "none"}, "run_times": {"this_property": ["r²SCAN+rVV10 single point with band energies, 6 runs (18 atoms, 36 k-points): from 9 s (bands at 20 k-points) to 25 s (bands at 320 k-points) on 16 vCPUs (AMD EPYC), summing to 1.7 min.", "BoltzTraP2, band interpolation and Boltzmann transport (18 atoms, 5 bands, 304 irreducible k-points): 9 s on 4 vCPUs (AMD EPYC).", "Together these used 28 vCPU-minutes."]}}